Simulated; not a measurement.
{"series": "Thermal ALD from Ni(Me-amd)2 and SiH4 and then H2", "what_changes": "the film or its face", "about": "These values are gathered from the members' own records, and the series may have further members that aren't given here. A pair of members is compared in the methods that have both. The methods disagree on it if two put it in opposite orders, each by more than any stated margin, and it's otherwise too close to tell if one is within that margin. Signs are counted likewise. A percentage is null where the mean size is within the margin. Agreement between methods doesn't show that they're right.", "quantities": [{"quantity": "the lowest temperature at which the precursor by itself goes on depositing its metal, or a carbide, nitride, oxide or phosphide of it, in K", "methods_and_checks": ["Our own mean-field simulations of thermal ALD on one face of the film, every 25 °C from 50 to 650 °C, with rate constants from plane-wave DFT: rev-vdW-DF2's structures and vibrations, and each functional's single points. Doses are 10 Pa of the precursor for 2 s and 100 Pa of each co-reactant for 10 s. optB88-vdW is close kin to rev-vdW-DF2, and RPBE has no dispersion, which can give a molecule a false barrier to landing. The model has only the film's own surface and buries free carbon only where a quantity says so, so it can miss the decomposition that ends a real window. It assumes that by-products never return, so that an uphill cycle can run, that a dose of Si or B limits itself, and that just one layer of a compound film can react in a cycle, and mixes freely. It also assumes that H and a co-reactant's own species don't crowd the precursor's, though in DFT's layers they do. Many windows rest on that, so a note gives rev-vdW-DF2's value with shared crowding where it differs. Each cycle has its own list of steps, whose choice can change a carbon-bearing precursor's growth hundreds of times, and decide whether there is any. A full layer can jam, since a step's products need their whole size in it, which can give a false lack of growth. Growth can be very sensitive to those sizes: making one residue 7% smaller cut one cycle's a hundredfold, and giving fragments that differ only in H their own sizes, in place of one, moved some onsets by over 200 K, in several functionals alike. Growth counts as the film's where it's near its composition, the precursor doesn't go on depositing with its residues, and no one foreign solid stays favoured, with over one atom a nm² of its foreign elements on the face, through all the doses (in unlimited growth, the precursor's) of the last cycle, or of most of the last ones where they swing. One usually is after some dose, so a real film may be impure. Growth doesn't count as self-limited where a longer dose of the precursor, or of a co-reactant with Al or Zn, was found to raise the deposit steeply, to several layers. All four functionals put every checked deposition from a halide, a carbonyl or RuO4 too far uphill, by about half of its enthalpy's mean size, so a lack of growth, or etching, may be false even where they agree. This model missed our pass mark against published processes (70% of each outcome right, and temperatures within 50 K, better than guessing their median and 75% in order). So did an earlier version, whose cases guided its changes. It ran at its own doses, on flat faces, and is fitted to no case, but wasn't built blind to any. Growth counted, self-limited or not, at any temperature that the paper tried, unless one foreign solid stayed favoured. The figures are rev-vdW-DF2's. Its new cases are too few for a pass. Of 6 processes that grew the metal, it grew it in 3, but all of those are just old cases with one more dose. In 6 that grew an oxide or a nitride, it grew no metal, but nothing else either. For 7 precursors, its temperatures of decomposition were a mean 219 K from the published ones (42% of the absolute temperature; +162 K with its sign), or 120 K (23%; +40 K) if their carbon can become graphite, against 85 K for guessing their median. Many of the published ones are only upper bounds, and one is disputed. On the old cases, which are no test of the changes, it grew the metal in 19 of the 24 that did (RPBE in 4, and rev-vdW-DF2 in 2 if every adsorbate crowds every other), and wrongly in 3 of the 11 that didn't. It was off by 78 K (16%; +58 K) in 18 lowest reported temperatures of growth, against 47 K for guessing, and by 267 K (50%; +255 K) in 8 of decomposition, or 126 K (24%; +37 K) with graphite, against 86 K. Temperatures outside 50 to 650 °C count as those ends, and without graphite 9 of the 15 precursors didn't decompose below 650 °C. Most of the processes that grew the metal burn the ligands of Ru, Rh or Ir, and none confirms the model's growth from a chloride, or of a silicide or an aluminide. The model also missed our pass mark on published processes for Co, Cu, Ni, Pt, W and four nitrides, with no silicide or aluminide among them. They were listed beforehand, but the model was then changed after runs on closely related cycles, and a few weren't calculated. In rev-vdW-DF2 it grew the metal in 13 of 15 that did (7 if every adsorbate crowds every other, and 4 in RPBE), though two of those were only a Cu precursor's own decomposition. The count stayed at 13 until more of nitrogen's steps were added, which made it 14, but that came after these results had been seen, so the gain is no test. It grew the metal in just 2 of 12 more that had been set aside as poorer tests. It grew a conducting nitride in 2 of 10 that did, and only from 450 °C. Of 28 that gave an oxide, another nitride or nothing, it wrongly grew the conductor in 11 (4 with that crowding), and nothing in 14. With O₂ or O₃ as the only co-reactant, all 12 processes of Co, Cu, Ni and W really gave oxides, but it gave the metal in 7. It was off by a mean 122 K (23% of the absolute temperature; +89 K with its sign) in 11 lowest reported temperatures of growth, most of all on the nitrides, against 79 K for guessing their median. In 11 temperatures of decomposition, many only bounds and none on Cu or Ni, it was off by 264 K (51%; +264 K), or 135 K (26%; +84 K) with graphite, against 66 K. Those figures count as 650 °C the 2 that didn't grow below that, and the 7 that didn't decompose (1 with graphite)."], "members": [{"member": "NiSi(010)", "note": "Any metal from the precursor by itself grows at this compound face's rates, though it would soon cover the face, so such growth may be false. As the precursor lands, a ligand already lets go of much of its hold on the metal, so its binding includes that, and its first barriers aren't those of the whole molecule. Whether a search finds such a form is partly chance, and can make similar precursors' binding differ by over 2 eV. The precursor's carbon has no sink in the model's main runs, so any that stays shuts the face, and limits the growth by assumption. A lack of deposition by the precursor alone, or a window's upper end, is therefore no sign that it's stable. In the other limit, if its carbon can also become graphite with no barrier, which may be too easy, the precursor alone first goes on depositing at 175 °C in rev-vdW-DF2. Only bare C atoms and chains become graphite, so any other fragments can jam the face, and delay that by over 100 K. Near or below the simulated amounts of Ni*, DFT's layers rebuild the face or react, so their saturation is unsure, and a real face may go on reacting.", "rev-vdW-DF2": 448.0, "r²SCAN+rVV10": 473.0, "optB88-vdW": 448.0, "RPBE": 423.0}, {"member": "NiSi(111)", "note": "With shared crowding, 448 K. Any metal from the precursor by itself grows at this compound face's rates, though it would soon cover the face, so such growth may be false. As the precursor lands, a ligand already lets go of much of its hold on the metal, so its binding includes that, and its first barriers aren't those of the whole molecule. Whether a search finds such a form is partly chance, and can make similar precursors' binding differ by over 2 eV. The precursor's carbon has no sink in the model's main runs, so any that stays shuts the face, and limits the growth by assumption. A lack of deposition by the precursor alone, or a window's upper end, is therefore no sign that it's stable. In the other limit, if its carbon can also become graphite with no barrier, which may be too easy, the precursor alone first goes on depositing at 150 °C in rev-vdW-DF2. Only bare C atoms and chains become graphite, so any other fragments can jam the face, and delay that by over 100 K.", "rev-vdW-DF2": 423.0, "r²SCAN+rVV10": 423.0, "optB88-vdW": 448.0, "RPBE": 523.0}, {"member": "NiSi₂(111)", "note": "With shared crowding, 748 K. Any metal from the precursor by itself grows at this compound face's rates, though it would soon cover the face, so such growth may be false. As the precursor lands, a ligand already lets go of much of its hold on the metal, so its binding includes that, and its first barriers aren't those of the whole molecule. Whether a search finds such a form is partly chance, and can make similar precursors' binding differ by over 2 eV. The precursor's carbon has no sink in the model's main runs, so any that stays shuts the face, and limits the growth by assumption. A lack of deposition by the precursor alone, or a window's upper end, is therefore no sign that it's stable. In the other limit, if its carbon can also become graphite with no barrier, which may be too easy, the precursor alone first goes on depositing at 325 °C in rev-vdW-DF2. Only bare C atoms and chains become graphite, so any other fragments can jam the face, and delay that by over 100 K. Near or below the simulated amounts of Ni*, DFT's layers rebuild the face or react, so their saturation is unsure, and a real face may go on reacting.", "rev-vdW-DF2": 598.0, "r²SCAN+rVV10": 623.0, "optB88-vdW": 573.0, "RPBE": 673.0}, {"member": "δ-Ni₂Si(100)", "note": "Perhaps lower in rev-vdW-DF2, r²SCAN+rVV10, optB88-vdW and RPBE. Any metal from the precursor by itself grows at this compound face's rates, though it would soon cover the face, so such growth may be false. As the precursor lands, a ligand already lets go of much of its hold on the metal, so its binding includes that, and its first barriers aren't those of the whole molecule. Whether a search finds such a form is partly chance, and can make similar precursors' binding differ by over 2 eV. The precursor's carbon has no sink in the model's main runs, so any that stays shuts the face, and limits the growth by assumption. A lack of deposition by the precursor alone, or a window's upper end, is therefore no sign that it's stable. In the other limit, if its carbon can also become graphite with no barrier, which may be too easy, the precursor alone first goes on depositing at 50 °C in rev-vdW-DF2. Only bare C atoms and chains become graphite, so any other fragments can jam the face, and delay that by over 100 K. In rev-vdW-DF2 the equations couldn't be integrated at some temperatures up to 400 °C, which count as giving no growth.", "rev-vdW-DF2": 323.0, "r²SCAN+rVV10": 323.0, "optB88-vdW": 323.0, "RPBE": 323.0}], "agreement": {"margin": 25.0, "all methods but RPBE": {"on_each_member's_sign": {"agree": 4, "disagree": 0}, "on_each_pair's_order": {"agree": 5, "disagree": 0, "too_close_to_tell": 1}}, "all methods": {"on_each_member's_sign": {"agree": 4, "disagree": 0}, "on_each_pair's_order": {"agree": 5, "disagree": 1}}, "r²SCAN+rVV10 against rev-vdW-DF2": {"on_each_member's_sign": {"agree": 4, "disagree": 0}, "on_each_pair's_order": {"agree": 5, "disagree": 0, "too_close_to_tell": 1}, "mean_difference": 12.5, "mean_absolute_difference_as_percent_of_the_mean_size": 2.8, "mean_absolute_difference_in_changes_between_members_as_percent_of_their_mean_size": 11.8}, "optB88-vdW against rev-vdW-DF2": {"on_each_member's_sign": {"agree": 4, "disagree": 0}, "on_each_pair's_order": {"agree": 5, "disagree": 0, "too_close_to_tell": 1}, "mean_difference": 0.0, "mean_absolute_difference_as_percent_of_the_mean_size": 2.8, "mean_absolute_difference_in_changes_between_members_as_percent_of_their_mean_size": 17.6}, "RPBE against rev-vdW-DF2": {"on_each_member's_sign": {"agree": 4, "disagree": 0}, "on_each_pair's_order": {"agree": 5, "disagree": 0, "too_close_to_tell": 1}, "mean_difference": 37.5, "mean_absolute_difference_as_percent_of_the_mean_size": 11.2, "mean_absolute_difference_in_changes_between_members_as_percent_of_their_mean_size": 52.9}}}, {"quantity": "the lowest temperature at which one dose of the precursor by itself leaves a C atom a nm² in broken ligands, in K", "methods_and_checks": ["Our own mean-field simulations of thermal ALD on one face of the film, every 25 °C from 50 to 650 °C, with rate constants from plane-wave DFT: rev-vdW-DF2's structures and vibrations, and each functional's single points. Doses are 10 Pa of the precursor for 2 s and 100 Pa of each co-reactant for 10 s. optB88-vdW is close kin to rev-vdW-DF2, and RPBE has no dispersion, which can give a molecule a false barrier to landing. The model has only the film's own surface and buries free carbon only where a quantity says so, so it can miss the decomposition that ends a real window. It assumes that by-products never return, so that an uphill cycle can run, that a dose of Si or B limits itself, and that just one layer of a compound film can react in a cycle, and mixes freely. It also assumes that H and a co-reactant's own species don't crowd the precursor's, though in DFT's layers they do. Many windows rest on that, so a note gives rev-vdW-DF2's value with shared crowding where it differs. Each cycle has its own list of steps, whose choice can change a carbon-bearing precursor's growth hundreds of times, and decide whether there is any. A full layer can jam, since a step's products need their whole size in it, which can give a false lack of growth. Growth can be very sensitive to those sizes: making one residue 7% smaller cut one cycle's a hundredfold, and giving fragments that differ only in H their own sizes, in place of one, moved some onsets by over 200 K, in several functionals alike. Growth counts as the film's where it's near its composition, the precursor doesn't go on depositing with its residues, and no one foreign solid stays favoured, with over one atom a nm² of its foreign elements on the face, through all the doses (in unlimited growth, the precursor's) of the last cycle, or of most of the last ones where they swing. One usually is after some dose, so a real film may be impure. Growth doesn't count as self-limited where a longer dose of the precursor, or of a co-reactant with Al or Zn, was found to raise the deposit steeply, to several layers. All four functionals put every checked deposition from a halide, a carbonyl or RuO4 too far uphill, by about half of its enthalpy's mean size, so a lack of growth, or etching, may be false even where they agree. This model missed our pass mark against published processes (70% of each outcome right, and temperatures within 50 K, better than guessing their median and 75% in order). So did an earlier version, whose cases guided its changes. It ran at its own doses, on flat faces, and is fitted to no case, but wasn't built blind to any. Growth counted, self-limited or not, at any temperature that the paper tried, unless one foreign solid stayed favoured. The figures are rev-vdW-DF2's. Its new cases are too few for a pass. Of 6 processes that grew the metal, it grew it in 3, but all of those are just old cases with one more dose. In 6 that grew an oxide or a nitride, it grew no metal, but nothing else either. For 7 precursors, its temperatures of decomposition were a mean 219 K from the published ones (42% of the absolute temperature; +162 K with its sign), or 120 K (23%; +40 K) if their carbon can become graphite, against 85 K for guessing their median. Many of the published ones are only upper bounds, and one is disputed. On the old cases, which are no test of the changes, it grew the metal in 19 of the 24 that did (RPBE in 4, and rev-vdW-DF2 in 2 if every adsorbate crowds every other), and wrongly in 3 of the 11 that didn't. It was off by 78 K (16%; +58 K) in 18 lowest reported temperatures of growth, against 47 K for guessing, and by 267 K (50%; +255 K) in 8 of decomposition, or 126 K (24%; +37 K) with graphite, against 86 K. Temperatures outside 50 to 650 °C count as those ends, and without graphite 9 of the 15 precursors didn't decompose below 650 °C. Most of the processes that grew the metal burn the ligands of Ru, Rh or Ir, and none confirms the model's growth from a chloride, or of a silicide or an aluminide. The model also missed our pass mark on published processes for Co, Cu, Ni, Pt, W and four nitrides, with no silicide or aluminide among them. They were listed beforehand, but the model was then changed after runs on closely related cycles, and a few weren't calculated. In rev-vdW-DF2 it grew the metal in 13 of 15 that did (7 if every adsorbate crowds every other, and 4 in RPBE), though two of those were only a Cu precursor's own decomposition. The count stayed at 13 until more of nitrogen's steps were added, which made it 14, but that came after these results had been seen, so the gain is no test. It grew the metal in just 2 of 12 more that had been set aside as poorer tests. It grew a conducting nitride in 2 of 10 that did, and only from 450 °C. Of 28 that gave an oxide, another nitride or nothing, it wrongly grew the conductor in 11 (4 with that crowding), and nothing in 14. With O₂ or O₃ as the only co-reactant, all 12 processes of Co, Cu, Ni and W really gave oxides, but it gave the metal in 7. It was off by a mean 122 K (23% of the absolute temperature; +89 K with its sign) in 11 lowest reported temperatures of growth, most of all on the nitrides, against 79 K for guessing their median. In 11 temperatures of decomposition, many only bounds and none on Cu or Ni, it was off by 264 K (51%; +264 K), or 135 K (26%; +84 K) with graphite, against 66 K. Those figures count as 650 °C the 2 that didn't grow below that, and the 7 that didn't decompose (1 with graphite)."], "members": [{"member": "NiSi(010)", "note": "Perhaps lower in rev-vdW-DF2, r²SCAN+rVV10, optB88-vdW and RPBE. With shared crowding, 348 K. Any metal from the precursor by itself grows at this compound face's rates, though it would soon cover the face, so such growth may be false. As the precursor lands, a ligand already lets go of much of its hold on the metal, so its binding includes that, and its first barriers aren't those of the whole molecule. Whether a search finds such a form is partly chance, and can make similar precursors' binding differ by over 2 eV. The precursor's carbon has no sink in the model's main runs, so any that stays shuts the face, and limits the growth by assumption. A lack of deposition by the precursor alone, or a window's upper end, is therefore no sign that it's stable. In the other limit, if its carbon can also become graphite with no barrier, which may be too easy, the precursor alone first goes on depositing at 175 °C in rev-vdW-DF2. Only bare C atoms and chains become graphite, so any other fragments can jam the face, and delay that by over 100 K. Near or below the simulated amounts of Ni*, DFT's layers rebuild the face or react, so their saturation is unsure, and a real face may go on reacting.", "rev-vdW-DF2": 323.0, "r²SCAN+rVV10": 323.0, "optB88-vdW": 323.0, "RPBE": 323.0}, {"member": "NiSi(111)", "note": "Perhaps lower in rev-vdW-DF2, r²SCAN+rVV10, optB88-vdW and RPBE. Any metal from the precursor by itself grows at this compound face's rates, though it would soon cover the face, so such growth may be false. As the precursor lands, a ligand already lets go of much of its hold on the metal, so its binding includes that, and its first barriers aren't those of the whole molecule. Whether a search finds such a form is partly chance, and can make similar precursors' binding differ by over 2 eV. The precursor's carbon has no sink in the model's main runs, so any that stays shuts the face, and limits the growth by assumption. A lack of deposition by the precursor alone, or a window's upper end, is therefore no sign that it's stable. In the other limit, if its carbon can also become graphite with no barrier, which may be too easy, the precursor alone first goes on depositing at 150 °C in rev-vdW-DF2. Only bare C atoms and chains become graphite, so any other fragments can jam the face, and delay that by over 100 K.", "rev-vdW-DF2": 323.0, "r²SCAN+rVV10": 323.0, "optB88-vdW": 323.0, "RPBE": 323.0}, {"member": "NiSi₂(111)", "note": "Perhaps lower in rev-vdW-DF2, r²SCAN+rVV10, optB88-vdW and RPBE. With shared crowding, 398 K. Any metal from the precursor by itself grows at this compound face's rates, though it would soon cover the face, so such growth may be false. As the precursor lands, a ligand already lets go of much of its hold on the metal, so its binding includes that, and its first barriers aren't those of the whole molecule. Whether a search finds such a form is partly chance, and can make similar precursors' binding differ by over 2 eV. The precursor's carbon has no sink in the model's main runs, so any that stays shuts the face, and limits the growth by assumption. A lack of deposition by the precursor alone, or a window's upper end, is therefore no sign that it's stable. In the other limit, if its carbon can also become graphite with no barrier, which may be too easy, the precursor alone first goes on depositing at 325 °C in rev-vdW-DF2. Only bare C atoms and chains become graphite, so any other fragments can jam the face, and delay that by over 100 K. Near or below the simulated amounts of Ni*, DFT's layers rebuild the face or react, so their saturation is unsure, and a real face may go on reacting.", "rev-vdW-DF2": 323.0, "r²SCAN+rVV10": 323.0, "optB88-vdW": 323.0, "RPBE": 323.0}, {"member": "δ-Ni₂Si(100)", "note": "Perhaps lower in rev-vdW-DF2, r²SCAN+rVV10, optB88-vdW and RPBE. Any metal from the precursor by itself grows at this compound face's rates, though it would soon cover the face, so such growth may be false. As the precursor lands, a ligand already lets go of much of its hold on the metal, so its binding includes that, and its first barriers aren't those of the whole molecule. Whether a search finds such a form is partly chance, and can make similar precursors' binding differ by over 2 eV. The precursor's carbon has no sink in the model's main runs, so any that stays shuts the face, and limits the growth by assumption. A lack of deposition by the precursor alone, or a window's upper end, is therefore no sign that it's stable. In the other limit, if its carbon can also become graphite with no barrier, which may be too easy, the precursor alone first goes on depositing at 50 °C in rev-vdW-DF2. Only bare C atoms and chains become graphite, so any other fragments can jam the face, and delay that by over 100 K. In rev-vdW-DF2 the equations couldn't be integrated at some temperatures up to 400 °C, which count as giving no growth.", "rev-vdW-DF2": 323.0, "r²SCAN+rVV10": 323.0, "optB88-vdW": 323.0, "RPBE": 323.0}], "agreement": {"margin": 25.0, "all methods but RPBE": {"on_each_member's_sign": {"agree": 4, "disagree": 0}, "on_each_pair's_order": {"agree": 0, "disagree": 0, "too_close_to_tell": 6}}, "all methods": {"on_each_member's_sign": {"agree": 4, "disagree": 0}, "on_each_pair's_order": {"agree": 0, "disagree": 0, "too_close_to_tell": 6}}, "r²SCAN+rVV10 against rev-vdW-DF2": {"on_each_member's_sign": {"agree": 4, "disagree": 0}, "on_each_pair's_order": {"agree": 0, "disagree": 0, "too_close_to_tell": 6}, "mean_difference": 0.0, "mean_absolute_difference_as_percent_of_the_mean_size": 0.0, "mean_absolute_difference_in_changes_between_members_as_percent_of_their_mean_size": null}, "optB88-vdW against rev-vdW-DF2": {"on_each_member's_sign": {"agree": 4, "disagree": 0}, "on_each_pair's_order": {"agree": 0, "disagree": 0, "too_close_to_tell": 6}, "mean_difference": 0.0, "mean_absolute_difference_as_percent_of_the_mean_size": 0.0, "mean_absolute_difference_in_changes_between_members_as_percent_of_their_mean_size": null}, "RPBE against rev-vdW-DF2": {"on_each_member's_sign": {"agree": 4, "disagree": 0}, "on_each_pair's_order": {"agree": 0, "disagree": 0, "too_close_to_tell": 6}, "mean_difference": 0.0, "mean_absolute_difference_as_percent_of_the_mean_size": 0.0, "mean_absolute_difference_in_changes_between_members_as_percent_of_their_mean_size": null}}}, {"quantity": "the lowest temperature at which the precursor by itself goes on depositing if its carbon can also become graphite with no barrier, in K", "methods_and_checks": ["Our own mean-field simulations of thermal ALD on one face of the film, every 25 °C from 50 to 650 °C, with rate constants from plane-wave DFT: rev-vdW-DF2's structures and vibrations, and each functional's single points. Doses are 10 Pa of the precursor for 2 s and 100 Pa of each co-reactant for 10 s. optB88-vdW is close kin to rev-vdW-DF2, and RPBE has no dispersion, which can give a molecule a false barrier to landing. The model has only the film's own surface and buries free carbon only where a quantity says so, so it can miss the decomposition that ends a real window. It assumes that by-products never return, so that an uphill cycle can run, that a dose of Si or B limits itself, and that just one layer of a compound film can react in a cycle, and mixes freely. It also assumes that H and a co-reactant's own species don't crowd the precursor's, though in DFT's layers they do. Many windows rest on that, so a note gives rev-vdW-DF2's value with shared crowding where it differs. Each cycle has its own list of steps, whose choice can change a carbon-bearing precursor's growth hundreds of times, and decide whether there is any. A full layer can jam, since a step's products need their whole size in it, which can give a false lack of growth. Growth can be very sensitive to those sizes: making one residue 7% smaller cut one cycle's a hundredfold, and giving fragments that differ only in H their own sizes, in place of one, moved some onsets by over 200 K, in several functionals alike. Growth counts as the film's where it's near its composition, the precursor doesn't go on depositing with its residues, and no one foreign solid stays favoured, with over one atom a nm² of its foreign elements on the face, through all the doses (in unlimited growth, the precursor's) of the last cycle, or of most of the last ones where they swing. One usually is after some dose, so a real film may be impure. Growth doesn't count as self-limited where a longer dose of the precursor, or of a co-reactant with Al or Zn, was found to raise the deposit steeply, to several layers. All four functionals put every checked deposition from a halide, a carbonyl or RuO4 too far uphill, by about half of its enthalpy's mean size, so a lack of growth, or etching, may be false even where they agree. This model missed our pass mark against published processes (70% of each outcome right, and temperatures within 50 K, better than guessing their median and 75% in order). So did an earlier version, whose cases guided its changes. It ran at its own doses, on flat faces, and is fitted to no case, but wasn't built blind to any. Growth counted, self-limited or not, at any temperature that the paper tried, unless one foreign solid stayed favoured. The figures are rev-vdW-DF2's. Its new cases are too few for a pass. Of 6 processes that grew the metal, it grew it in 3, but all of those are just old cases with one more dose. In 6 that grew an oxide or a nitride, it grew no metal, but nothing else either. For 7 precursors, its temperatures of decomposition were a mean 219 K from the published ones (42% of the absolute temperature; +162 K with its sign), or 120 K (23%; +40 K) if their carbon can become graphite, against 85 K for guessing their median. Many of the published ones are only upper bounds, and one is disputed. On the old cases, which are no test of the changes, it grew the metal in 19 of the 24 that did (RPBE in 4, and rev-vdW-DF2 in 2 if every adsorbate crowds every other), and wrongly in 3 of the 11 that didn't. It was off by 78 K (16%; +58 K) in 18 lowest reported temperatures of growth, against 47 K for guessing, and by 267 K (50%; +255 K) in 8 of decomposition, or 126 K (24%; +37 K) with graphite, against 86 K. Temperatures outside 50 to 650 °C count as those ends, and without graphite 9 of the 15 precursors didn't decompose below 650 °C. Most of the processes that grew the metal burn the ligands of Ru, Rh or Ir, and none confirms the model's growth from a chloride, or of a silicide or an aluminide. The model also missed our pass mark on published processes for Co, Cu, Ni, Pt, W and four nitrides, with no silicide or aluminide among them. They were listed beforehand, but the model was then changed after runs on closely related cycles, and a few weren't calculated. In rev-vdW-DF2 it grew the metal in 13 of 15 that did (7 if every adsorbate crowds every other, and 4 in RPBE), though two of those were only a Cu precursor's own decomposition. The count stayed at 13 until more of nitrogen's steps were added, which made it 14, but that came after these results had been seen, so the gain is no test. It grew the metal in just 2 of 12 more that had been set aside as poorer tests. It grew a conducting nitride in 2 of 10 that did, and only from 450 °C. Of 28 that gave an oxide, another nitride or nothing, it wrongly grew the conductor in 11 (4 with that crowding), and nothing in 14. With O₂ or O₃ as the only co-reactant, all 12 processes of Co, Cu, Ni and W really gave oxides, but it gave the metal in 7. It was off by a mean 122 K (23% of the absolute temperature; +89 K with its sign) in 11 lowest reported temperatures of growth, most of all on the nitrides, against 79 K for guessing their median. In 11 temperatures of decomposition, many only bounds and none on Cu or Ni, it was off by 264 K (51%; +264 K), or 135 K (26%; +84 K) with graphite, against 66 K. Those figures count as 650 °C the 2 that didn't grow below that, and the 7 that didn't decompose (1 with graphite)."], "members": [{"member": "NiSi(010)", "note": "Any metal from the precursor by itself grows at this compound face's rates, though it would soon cover the face, so such growth may be false. As the precursor lands, a ligand already lets go of much of its hold on the metal, so its binding includes that, and its first barriers aren't those of the whole molecule. Whether a search finds such a form is partly chance, and can make similar precursors' binding differ by over 2 eV. The precursor's carbon has no sink in the model's main runs, so any that stays shuts the face, and limits the growth by assumption. A lack of deposition by the precursor alone, or a window's upper end, is therefore no sign that it's stable. In the other limit, if its carbon can also become graphite with no barrier, which may be too easy, the precursor alone first goes on depositing at 175 °C in rev-vdW-DF2. Only bare C atoms and chains become graphite, so any other fragments can jam the face, and delay that by over 100 K. Near or below the simulated amounts of Ni*, DFT's layers rebuild the face or react, so their saturation is unsure, and a real face may go on reacting.", "rev-vdW-DF2": 448.0, "r²SCAN+rVV10": 473.0, "optB88-vdW": 448.0, "RPBE": 423.0}, {"member": "NiSi(111)", "note": "With shared crowding, 448 K. Any metal from the precursor by itself grows at this compound face's rates, though it would soon cover the face, so such growth may be false. As the precursor lands, a ligand already lets go of much of its hold on the metal, so its binding includes that, and its first barriers aren't those of the whole molecule. Whether a search finds such a form is partly chance, and can make similar precursors' binding differ by over 2 eV. The precursor's carbon has no sink in the model's main runs, so any that stays shuts the face, and limits the growth by assumption. A lack of deposition by the precursor alone, or a window's upper end, is therefore no sign that it's stable. In the other limit, if its carbon can also become graphite with no barrier, which may be too easy, the precursor alone first goes on depositing at 150 °C in rev-vdW-DF2. Only bare C atoms and chains become graphite, so any other fragments can jam the face, and delay that by over 100 K.", "rev-vdW-DF2": 423.0, "r²SCAN+rVV10": 423.0, "optB88-vdW": 448.0, "RPBE": 523.0}, {"member": "NiSi₂(111)", "note": "With shared crowding, 748 K. Any metal from the precursor by itself grows at this compound face's rates, though it would soon cover the face, so such growth may be false. As the precursor lands, a ligand already lets go of much of its hold on the metal, so its binding includes that, and its first barriers aren't those of the whole molecule. Whether a search finds such a form is partly chance, and can make similar precursors' binding differ by over 2 eV. The precursor's carbon has no sink in the model's main runs, so any that stays shuts the face, and limits the growth by assumption. A lack of deposition by the precursor alone, or a window's upper end, is therefore no sign that it's stable. In the other limit, if its carbon can also become graphite with no barrier, which may be too easy, the precursor alone first goes on depositing at 325 °C in rev-vdW-DF2. Only bare C atoms and chains become graphite, so any other fragments can jam the face, and delay that by over 100 K. Near or below the simulated amounts of Ni*, DFT's layers rebuild the face or react, so their saturation is unsure, and a real face may go on reacting.", "rev-vdW-DF2": 598.0, "r²SCAN+rVV10": 623.0, "optB88-vdW": 573.0, "RPBE": 673.0}, {"member": "δ-Ni₂Si(100)", "note": "Perhaps lower in rev-vdW-DF2, r²SCAN+rVV10, optB88-vdW and RPBE. Any metal from the precursor by itself grows at this compound face's rates, though it would soon cover the face, so such growth may be false. As the precursor lands, a ligand already lets go of much of its hold on the metal, so its binding includes that, and its first barriers aren't those of the whole molecule. Whether a search finds such a form is partly chance, and can make similar precursors' binding differ by over 2 eV. The precursor's carbon has no sink in the model's main runs, so any that stays shuts the face, and limits the growth by assumption. A lack of deposition by the precursor alone, or a window's upper end, is therefore no sign that it's stable. In the other limit, if its carbon can also become graphite with no barrier, which may be too easy, the precursor alone first goes on depositing at 50 °C in rev-vdW-DF2. Only bare C atoms and chains become graphite, so any other fragments can jam the face, and delay that by over 100 K. In rev-vdW-DF2 the equations couldn't be integrated at some temperatures up to 400 °C, which count as giving no growth.", "rev-vdW-DF2": 323.0, "r²SCAN+rVV10": 323.0, "optB88-vdW": 323.0, "RPBE": 323.0}], "agreement": {"margin": 25.0, "all methods but RPBE": {"on_each_member's_sign": {"agree": 4, "disagree": 0}, "on_each_pair's_order": {"agree": 5, "disagree": 0, "too_close_to_tell": 1}}, "all methods": {"on_each_member's_sign": {"agree": 4, "disagree": 0}, "on_each_pair's_order": {"agree": 5, "disagree": 1}}, "r²SCAN+rVV10 against rev-vdW-DF2": {"on_each_member's_sign": {"agree": 4, "disagree": 0}, "on_each_pair's_order": {"agree": 5, "disagree": 0, "too_close_to_tell": 1}, "mean_difference": 12.5, "mean_absolute_difference_as_percent_of_the_mean_size": 2.8, "mean_absolute_difference_in_changes_between_members_as_percent_of_their_mean_size": 11.8}, "optB88-vdW against rev-vdW-DF2": {"on_each_member's_sign": {"agree": 4, "disagree": 0}, "on_each_pair's_order": {"agree": 5, "disagree": 0, "too_close_to_tell": 1}, "mean_difference": 0.0, "mean_absolute_difference_as_percent_of_the_mean_size": 2.8, "mean_absolute_difference_in_changes_between_members_as_percent_of_their_mean_size": 17.6}, "RPBE against rev-vdW-DF2": {"on_each_member's_sign": {"agree": 4, "disagree": 0}, "on_each_pair's_order": {"agree": 5, "disagree": 0, "too_close_to_tell": 1}, "mean_difference": 37.5, "mean_absolute_difference_as_percent_of_the_mean_size": 11.2, "mean_absolute_difference_in_changes_between_members_as_percent_of_their_mean_size": 52.9}}}, {"quantity": "the width of the film's window of self-limited growth up to 400 °C, in K (25 for each temperature in it)", "methods_and_checks": ["Our own mean-field simulations of thermal ALD on one face of the film, every 25 °C from 50 to 650 °C, with rate constants from plane-wave DFT: rev-vdW-DF2's structures and vibrations, and each functional's single points. Doses are 10 Pa of the precursor for 2 s and 100 Pa of each co-reactant for 10 s. optB88-vdW is close kin to rev-vdW-DF2, and RPBE has no dispersion, which can give a molecule a false barrier to landing. The model has only the film's own surface and buries free carbon only where a quantity says so, so it can miss the decomposition that ends a real window. It assumes that by-products never return, so that an uphill cycle can run, that a dose of Si or B limits itself, and that just one layer of a compound film can react in a cycle, and mixes freely. It also assumes that H and a co-reactant's own species don't crowd the precursor's, though in DFT's layers they do. Many windows rest on that, so a note gives rev-vdW-DF2's value with shared crowding where it differs. Each cycle has its own list of steps, whose choice can change a carbon-bearing precursor's growth hundreds of times, and decide whether there is any. A full layer can jam, since a step's products need their whole size in it, which can give a false lack of growth. Growth can be very sensitive to those sizes: making one residue 7% smaller cut one cycle's a hundredfold, and giving fragments that differ only in H their own sizes, in place of one, moved some onsets by over 200 K, in several functionals alike. Growth counts as the film's where it's near its composition, the precursor doesn't go on depositing with its residues, and no one foreign solid stays favoured, with over one atom a nm² of its foreign elements on the face, through all the doses (in unlimited growth, the precursor's) of the last cycle, or of most of the last ones where they swing. One usually is after some dose, so a real film may be impure. Growth doesn't count as self-limited where a longer dose of the precursor, or of a co-reactant with Al or Zn, was found to raise the deposit steeply, to several layers. All four functionals put every checked deposition from a halide, a carbonyl or RuO4 too far uphill, by about half of its enthalpy's mean size, so a lack of growth, or etching, may be false even where they agree. This model missed our pass mark against published processes (70% of each outcome right, and temperatures within 50 K, better than guessing their median and 75% in order). So did an earlier version, whose cases guided its changes. It ran at its own doses, on flat faces, and is fitted to no case, but wasn't built blind to any. Growth counted, self-limited or not, at any temperature that the paper tried, unless one foreign solid stayed favoured. The figures are rev-vdW-DF2's. Its new cases are too few for a pass. Of 6 processes that grew the metal, it grew it in 3, but all of those are just old cases with one more dose. In 6 that grew an oxide or a nitride, it grew no metal, but nothing else either. For 7 precursors, its temperatures of decomposition were a mean 219 K from the published ones (42% of the absolute temperature; +162 K with its sign), or 120 K (23%; +40 K) if their carbon can become graphite, against 85 K for guessing their median. Many of the published ones are only upper bounds, and one is disputed. On the old cases, which are no test of the changes, it grew the metal in 19 of the 24 that did (RPBE in 4, and rev-vdW-DF2 in 2 if every adsorbate crowds every other), and wrongly in 3 of the 11 that didn't. It was off by 78 K (16%; +58 K) in 18 lowest reported temperatures of growth, against 47 K for guessing, and by 267 K (50%; +255 K) in 8 of decomposition, or 126 K (24%; +37 K) with graphite, against 86 K. Temperatures outside 50 to 650 °C count as those ends, and without graphite 9 of the 15 precursors didn't decompose below 650 °C. Most of the processes that grew the metal burn the ligands of Ru, Rh or Ir, and none confirms the model's growth from a chloride, or of a silicide or an aluminide. The model also missed our pass mark on published processes for Co, Cu, Ni, Pt, W and four nitrides, with no silicide or aluminide among them. They were listed beforehand, but the model was then changed after runs on closely related cycles, and a few weren't calculated. In rev-vdW-DF2 it grew the metal in 13 of 15 that did (7 if every adsorbate crowds every other, and 4 in RPBE), though two of those were only a Cu precursor's own decomposition. The count stayed at 13 until more of nitrogen's steps were added, which made it 14, but that came after these results had been seen, so the gain is no test. It grew the metal in just 2 of 12 more that had been set aside as poorer tests. It grew a conducting nitride in 2 of 10 that did, and only from 450 °C. Of 28 that gave an oxide, another nitride or nothing, it wrongly grew the conductor in 11 (4 with that crowding), and nothing in 14. With O₂ or O₃ as the only co-reactant, all 12 processes of Co, Cu, Ni and W really gave oxides, but it gave the metal in 7. It was off by a mean 122 K (23% of the absolute temperature; +89 K with its sign) in 11 lowest reported temperatures of growth, most of all on the nitrides, against 79 K for guessing their median. In 11 temperatures of decomposition, many only bounds and none on Cu or Ni, it was off by 264 K (51%; +264 K), or 135 K (26%; +84 K) with graphite, against 66 K. Those figures count as 650 °C the 2 that didn't grow below that, and the 7 that didn't decompose (1 with graphite)."], "members": [{"member": "NiSi(010)", "note": "Any metal from the precursor by itself grows at this compound face's rates, though it would soon cover the face, so such growth may be false. As the precursor lands, a ligand already lets go of much of its hold on the metal, so its binding includes that, and its first barriers aren't those of the whole molecule. Whether a search finds such a form is partly chance, and can make similar precursors' binding differ by over 2 eV. The precursor's carbon has no sink in the model's main runs, so any that stays shuts the face, and limits the growth by assumption. A lack of deposition by the precursor alone, or a window's upper end, is therefore no sign that it's stable. In the other limit, if its carbon can also become graphite with no barrier, which may be too easy, the precursor alone first goes on depositing at 175 °C in rev-vdW-DF2. Only bare C atoms and chains become graphite, so any other fragments can jam the face, and delay that by over 100 K. In rev-vdW-DF2 at 175 to 250 and 350 to 375 °C a dose converts or removes nearly all of the main solid in the one layer within reach, so with a deeper reach it might go on. Near or below the simulated amounts of Ni*, DFT's layers rebuild the face or react, so their saturation is unsure, and a real face may go on reacting.", "rev-vdW-DF2": 0.0, "r²SCAN+rVV10": 0.0, "optB88-vdW": 0.0, "RPBE": 0.0}, {"member": "NiSi(111)", "note": "Any metal from the precursor by itself grows at this compound face's rates, though it would soon cover the face, so such growth may be false. As the precursor lands, a ligand already lets go of much of its hold on the metal, so its binding includes that, and its first barriers aren't those of the whole molecule. Whether a search finds such a form is partly chance, and can make similar precursors' binding differ by over 2 eV. The precursor's carbon has no sink in the model's main runs, so any that stays shuts the face, and limits the growth by assumption. A lack of deposition by the precursor alone, or a window's upper end, is therefore no sign that it's stable. In the other limit, if its carbon can also become graphite with no barrier, which may be too easy, the precursor alone first goes on depositing at 150 °C in rev-vdW-DF2. Only bare C atoms and chains become graphite, so any other fragments can jam the face, and delay that by over 100 K. At 175 to 200 °C in r²SCAN+rVV10; 175 °C in optB88-vdW the cycles don't settle, but swing, and their mean is given. Such swings need the model's uniform layer, and may not be real. In rev-vdW-DF2 at 325 to 400 °C a dose converts or removes nearly all of the main solid in the one layer within reach, so with a deeper reach it might go on.", "rev-vdW-DF2": 0.0, "r²SCAN+rVV10": 0.0, "optB88-vdW": 0.0, "RPBE": 0.0}, {"member": "NiSi₂(111)", "note": "Any metal from the precursor by itself grows at this compound face's rates, though it would soon cover the face, so such growth may be false. As the precursor lands, a ligand already lets go of much of its hold on the metal, so its binding includes that, and its first barriers aren't those of the whole molecule. Whether a search finds such a form is partly chance, and can make similar precursors' binding differ by over 2 eV. The precursor's carbon has no sink in the model's main runs, so any that stays shuts the face, and limits the growth by assumption. A lack of deposition by the precursor alone, or a window's upper end, is therefore no sign that it's stable. In the other limit, if its carbon can also become graphite with no barrier, which may be too easy, the precursor alone first goes on depositing at 325 °C in rev-vdW-DF2. Only bare C atoms and chains become graphite, so any other fragments can jam the face, and delay that by over 100 K. In rev-vdW-DF2 at 400 °C a dose converts or removes nearly all of the main solid in the one layer within reach, so with a deeper reach it might go on. Near or below the simulated amounts of Ni*, DFT's layers rebuild the face or react, so their saturation is unsure, and a real face may go on reacting.", "rev-vdW-DF2": 0.0, "r²SCAN+rVV10": 0.0, "optB88-vdW": 0.0, "RPBE": 0.0}, {"member": "δ-Ni₂Si(100)", "note": "Any metal from the precursor by itself grows at this compound face's rates, though it would soon cover the face, so such growth may be false. As the precursor lands, a ligand already lets go of much of its hold on the metal, so its binding includes that, and its first barriers aren't those of the whole molecule. Whether a search finds such a form is partly chance, and can make similar precursors' binding differ by over 2 eV. The precursor's carbon has no sink in the model's main runs, so any that stays shuts the face, and limits the growth by assumption. A lack of deposition by the precursor alone, or a window's upper end, is therefore no sign that it's stable. In the other limit, if its carbon can also become graphite with no barrier, which may be too easy, the precursor alone first goes on depositing at 50 °C in rev-vdW-DF2. Only bare C atoms and chains become graphite, so any other fragments can jam the face, and delay that by over 100 K. In rev-vdW-DF2 the equations couldn't be integrated at some temperatures up to 400 °C, which count as giving no growth. In rev-vdW-DF2 at 125 to 150 °C a dose converts or removes nearly all of the main solid in the one layer within reach, so with a deeper reach it might go on. Near or below the simulated amounts of Si*, DFT's layers rebuild the face or react, so their saturation is unsure, and a real face may go on reacting.", "rev-vdW-DF2": 0.0, "r²SCAN+rVV10": 0.0, "optB88-vdW": 0.0, "RPBE": 0.0}], "agreement": {"margin": 25.0, "all methods but RPBE": {"on_each_member's_sign": {"agree": 0, "disagree": 0, "too_close_to_tell": 4}, "on_each_pair's_order": {"agree": 0, "disagree": 0, "too_close_to_tell": 6}}, "all methods": {"on_each_member's_sign": {"agree": 0, "disagree": 0, "too_close_to_tell": 4}, "on_each_pair's_order": {"agree": 0, "disagree": 0, "too_close_to_tell": 6}}, "r²SCAN+rVV10 against rev-vdW-DF2": {"on_each_member's_sign": {"agree": 0, "disagree": 0, "too_close_to_tell": 4}, "on_each_pair's_order": {"agree": 0, "disagree": 0, "too_close_to_tell": 6}, "mean_difference": 0.0, "mean_absolute_difference_as_percent_of_the_mean_size": null, "mean_absolute_difference_in_changes_between_members_as_percent_of_their_mean_size": null}, "optB88-vdW against rev-vdW-DF2": {"on_each_member's_sign": {"agree": 0, "disagree": 0, "too_close_to_tell": 4}, "on_each_pair's_order": {"agree": 0, "disagree": 0, "too_close_to_tell": 6}, "mean_difference": 0.0, "mean_absolute_difference_as_percent_of_the_mean_size": null, "mean_absolute_difference_in_changes_between_members_as_percent_of_their_mean_size": null}, "RPBE against rev-vdW-DF2": {"on_each_member's_sign": {"agree": 0, "disagree": 0, "too_close_to_tell": 4}, "on_each_pair's_order": {"agree": 0, "disagree": 0, "too_close_to_tell": 6}, "mean_difference": 0.0, "mean_absolute_difference_as_percent_of_the_mean_size": null, "mean_absolute_difference_in_changes_between_members_as_percent_of_their_mean_size": null}}}]}